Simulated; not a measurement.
{"formula": "Tl2InAt3", "space_group": "Immm", "property": "Bader charges", "method": {"name": "r²SCAN+rVV10, with Bader's analysis of the density", "program": "our DFT code", "known_error": "In our tests on over 100 crystals, our DFT code's and VASP's mean charges of an element differed by 0.01 e in the median, and by about 0.3 e at most, in perchlorates, where our DFT code's match a calculation with all the electrons."}, "notes": ["A Bader charge is not an oxidation state: in a salt it's usually smaller, and in an alloy it also counts how the atoms share the space.", "Our own script averages the atoms' charges, and gives any maximum of the density on a bond between two like atoms of a non-metal or metalloid to those atoms.", "The values leave out spin–orbit coupling.", "The remaining notes are on the crystal's structure and ground state.", "Nearly all the compounds of At from which the hull is built are copies of like elements' compounds, so a missing competing phase is likelier than usual.", "Spin–orbit coupling, left out unless a result names it, is strong in At. In our r²SCAN tests it raised four astatides' formation energies by 0.2 eV per At atom, lowered KAtF₄'s by as much, and narrowed the astatides' gaps by up to 0.9 eV.", "The ground state's two gaps alone don't show whether spin–orbit coupling has inverted the bands.", "The gap in r²SCAN+rVV10 is typically 20 to 30% too narrow, by our tests.", "With spin–orbit coupling a gap in r²SCAN+rVV10 is usually too narrow, unless the bands are inverted, so it needn't be nearer the real one than the gap without."], "values": {"mean_charges_e": {"Tl": 0.51, "In": 0.56, "At": -0.53}, "mean_basin_volumes_Å3": {"Tl": 34.1, "In": 32.8, "At": 53.2}}, "structure": {"cell": {"a": 4.974, "b": 7.031, "c": 14.908}, "sites": [["Tl", "4i", 0, 0, 0.3323], ["In", "2a", 0, 0, 0], ["At", "2d", 0.5, 0, 0.5], ["At", "4j", 0.5, 0, 0.1646]], "relaxed_in": "r²SCAN+rVV10", "starting_structure": "a guess, made by putting other elements into another crystal's structure, with its cell estimated from like compounds, by learned potentials and a fit to DFT's volumes"}, "ground_state": {"method": "r²SCAN+rVV10", "program": "our DFT code", "energy_above_hull_meV_per_atom": 29, "magnetic_order": "none"}, "run_times": {"this_property": ["Our DFT code, r²SCAN+rVV10 single point with Bader charges (6 atoms, 144 k-points): 37 s on 4 vCPUs (Intel Xeon)."]}}